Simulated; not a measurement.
{"formula": "La4SiBr6", "space_group": "Pbam", "property": "orbital make-up of the electronic states", "method": {"name": "r²SCAN+rVV10, with Löwdin's projections of the states", "program": "our DFT code", "known_error": "In our tests on 61 crystals, our DFT code and VASP agreed within 0.05 eV on a centre and 1 point on a share nine times in ten, but another choice of orbitals often changes a share by 10 to 60% of itself, and typically moves a centre by 0.1 eV, or by 0.3 for an early metal's d and 0.7 for a metal's p."}, "notes": ["Our DFT code projects the states on free atoms' orbitals, made orthogonal by Löwdin's method, and our own script averages over energy, so counts and shares are approximate.", "A shell's centre is the mean energy of the middle 80% of its filled states, over all its element's atoms, and its marks are the means around their 10% and 90% points. Its count includes its share of the bonds, so a formally empty shell has one too.", "Energies are from the Fermi level, and states are counted down to −12 eV, or −17 for La 5d, Si 3p and Br 4p. A shell may have gaps between its marks, so its centre is a mean and needn't be a level. Weight in a distant band can pull a mark far out, and the centre too.", "Densities of states are of both spins, and are converged to about 5%, except beside narrow peaks and in dips. Those at the Fermi level are averaged over about 0.1 eV, so beside a steep edge they take in its tail.", "The rest of the states lies in shells that aren't named, such as most elements' outer s, or in no orbital, as between the atoms. Most metals' empty p shells aren't projected on, so their neighbours' counts and shares take in part of that weight.", "The d shell of La is wide enough to take in part of the neighbours' states, so its weight in the filled states and at the Fermi level can be too high.", "The f shell of La is empty in the free atom, so its count is mixed in from other states, and its weight in the filled states and at the Fermi level depends much on the projection.", "These states are calculated without spin–orbit coupling, which would split Br 4p."], "structure": {"cell": {"a": 13.737, "b": 14.56, "c": 4.291}, "sites": [["La", "4g", 0.1134, 0.1682, 0], ["La", "4h", 0.1263, 0.9243, 0.5], ["Si", "2a", 0, 0, 0], ["Br", "4g", 0.2296, 0.35, 0], ["Br", "4h", 0.0107, 0.7413, 0.5], ["Br", "4h", 0.2471, 0.6007, 0.5]], "relaxed_in": "r²SCAN+rVV10", "starting_structure": "a guess, made by putting other elements into another crystal's structure, and relaxing or resizing it with learned potentials"}, "values": {"filled_shells": {"La 5d": {"electrons_per_atom": 1.9, "centre_eV": -3.1, "lower_mark_eV": null, "upper_mark_eV": -0.2}, "La 4f": {"electrons_per_atom": 0.2, "centre_eV": -2.84, "lower_mark_eV": -5.1, "upper_mark_eV": -0.2}, "Si 3p": {"electrons_per_atom": 3.0, "centre_eV": -1.66, "lower_mark_eV": -2.0, "upper_mark_eV": -1.4}, "Br 4p": {"electrons_per_atom": 5.3, "centre_eV": -4.87, "lower_mark_eV": -5.5, "upper_mark_eV": -4.3}}, "states_at_the_fermi_level_per_eV_per_atom": 0.38, "mean_states_per_eV_per_atom_in_ranges_from_the_fermi_level": {"−1.5 to 0 eV": 0.19, "−0.3 to 0 eV": 0.52, "0 to 0.3 eV": 0.33, "0 to 1.5 eV": 1.32}, "shares_at_the_fermi_level_percent": {"La 5d": 82, "La 4f": 8, "Br 4p": 5, "Si 3p": 1, "the rest": 3}, "states_at_the_fermi_level_per_eV_per_atom_of_its_element": {"La 5d": 0.85, "La 4f": 0.084, "Si 3p": 0.049, "Br 4p": 0.034}}, "ground_state": {"method": "r²SCAN+rVV10", "program": "our DFT code", "energy_above_hull_meV_per_atom": 44, "magnetic_order": "none"}, "notes_on_the_results": {"notes": ["Part of La 5d lies far down, among the s bands, which pull its lower mark down to −7.5 eV, so that isn't given as a value.", "Within 1.5 eV of the Fermi level the density of states, per eV and atom and averaged over about 0.1 eV, is highest (7.33) at the upper end of that range. Unaveraged, it is under 0.002, as in a gap or a very light band, from about −1.06 to −0.41 eV."]}, "run_times": {"this_property": ["Our DFT code, r²SCAN+rVV10 single point with density of states (22 atoms, 72 k-points, 375-point k-mesh for the density of states): 60 s on 16 vCPUs (AMD EPYC)."]}}